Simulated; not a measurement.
{"property": "nucleation of a metal on a surface: a small cluster, flat against heaped", "metal": "Sn", "atoms": 2, "substrate": "Si(111), with one CH₃ on each top Si atom", "series": ["Sn clusters on Si(111), with one CH₃ on each top Si atom, by the number of atoms", "Clusters of 2 atoms on Si(111), with one CH₃ on each top Si atom, by the metal", "Clusters of 2 Sn atoms, by the substrate"], "slab": "The slab was cut from the bulk crystal, with 3 bilayers and an H-capped back. The lowest bilayer and its H are held. Its cell has 99 atoms. A cluster on top may be only metastable, and bindings can't be compared between metals here.", "method": "Plane-wave PAW DFT, with a dipole correction, a 2×2 k-mesh and 0.03 eV of Gaussian smearing, from which the energies are extrapolated to none. r²SCAN+rVV10 (cutoff 510 eV) chose the structures. PBEsol (510 eV) and rev-vdW-DF2 (510 eV) relaxed those again wherever they give a value, with no wider search. All are on r²SCAN+rVV10's lattice. HSE06+D3(BJ) (510 eV) gives single points on r²SCAN+rVV10's structures. In the DFT code each final energy had a search for lower electronic states with collinear spins, which doesn't try every magnetic order. There is no spin–orbit, zero-point or thermal term, and no vibrations were calculated. The free atom is in each method's lowest state, which needn't be the real atom's.", "search": "The learned potentials PET-MAD-S v1.6.0 and PET-OMat-S v1.0.0 (with D3) and a third one relaxed 350 random, grown and altered starts, and any that split or came within 4.3 Å of its periodic image was dropped. r²SCAN+rVV10 at 450 eV on a 1×1 k-mesh shifted off Γ began to relax 8 of their low structures, and went on with 4, of which 2 had the full settings. A potential also chose some of the relaxations' steps, but every structure here ends on DFT's own forces (at most 0.06 eV/Å, or 0.08 in the other relaxed methods).", "definitions": "A cluster is heaped if an atom sits on top of others, or stands over 1.2 Å above one and clearly further from the slab, so an upright one counts. Any other is called flat, and can be tilted, puckered or even three-dimensional. Either may be a saddle. One under which a bond of the slab has parted counts apart, as reacted. Reactions, alloying and defects weren't searched for. But for their difference, the energies are of the lower of flat and heaped, and a positive binding is a gain.", "known_errors": "This method missed our own marks against measurements. In r²SCAN+rVV10, dimers' binding on metals had a median error of 47% (0.09 eV; always guessing the measured median gives 34%), too strong in 6 of 14, with the right sign in 10 of 11 changes over 0.1 eV. Lone atoms' binding, nearly all on metals, had a median error of 26% (0.53 eV; always guessing the measured median gives 15%), too strong in 21 of 26, with the right sign in 48 of 62 changes over 0.1 eV. Whether the flat cluster of six is the lower gave the observed wetting in 50 of 59 pairs, and wrongly said 'wets' in 9 and 'does not wet' in 0, while guessing that metals alone are wetted gets 50. No nitride, silica or passivated face was among these. A search of twice the effort from another seed, on 25 random pairs of this sort, ended over 0.1 eV lower for 8 of 129 structures and as much higher for 1 (by at most 1.2 eV, or 11% of that one's binding against free atoms). It found 6 forms that the first hadn't, and missed 3. With a denser mesh (and a metal one layer thicker) or a wider sheet, the binding per atom of 12 clusters of four against free atoms moved by at most 0.09 eV (2%). Heaped less flat moved by at most 0.11 eV (10% of its mean size), but for one case whose new search missed the lowest heap, by 2.0 eV.", "doubts": ["Some of these results are doubtful; see the notes after them."], "energies_eV": {"binding per atom, against lone adatoms": {"r²SCAN+rVV10": 1.02, "PBEsol": 1.13, "rev-vdW-DF2": 1.09, "HSE06+D3(BJ)": 0.99}, "binding of the last atom, against a lone adatom": {"r²SCAN+rVV10": 2.03, "PBEsol": 2.26, "rev-vdW-DF2": 2.18, "HSE06+D3(BJ)": 1.98}, "binding per atom, against free atoms": {"r²SCAN+rVV10": 1.44, "PBEsol": 1.49, "rev-vdW-DF2": 1.47, "HSE06+D3(BJ)": 1.47}}, "agreement_on_the_sign": {"binding per atom, against lone adatoms": "all 4 methods agree"}, "forms_not_found": {"heaped": "The potentials' search gave no heaped structure, so DFT tried none."}, "structures_in_r²SCAN+rVV10": {"surface_cell_ang": [[11.53, 0.0], [-5.77, 9.99]], "flat": {"shape": "a line", "raised_atoms": 0, "distances_between_neighbours_ang": [2.76], "each_atom's_nearest_in_the_slab_ang": ["H 3.14, H 3.36, H 3.58", "H 3.05, H 3.46"], "heights_over_the_clean_slab's_highest_atom_but_H_ang": [3.42, 3.35], "largest_move_of_a_slab_atom_but_H_ang": 0.02, "bader_charge_e": 0.04, "atoms'_Hirshfeld_moments_muB": [0.9, 0.9], "moment_of_the_cell_muB": 2.0, "highest_filled_and_lowest_empty_level_on_the_mesh_from_the_vacuum_eV": [-4.21, -3.74], "binding_within_the_cluster_lifted_off_and_frozen_eV": 2.56, "binding_of_that_frozen_cluster_to_the_slab_eV": 0.31, "distance_to_its_periodic_image_ang": 8.9, "atoms_from_its_middle_ang": ["Sn -1.33 0.37 0.03", "Sn 1.33 -0.37 -0.03"], "nearest_slab_atoms_ang": ["H 1.01 -0.83 -3.03", "H -0.68 0.73 -3.02", "H -2.32 1.40 -3.01", "H 1.52 1.42 -2.99"]}}, "states_in_HSE06+D3(BJ)": {"flat": {"moment_of_the_cell_muB": 2.0, "highest_filled_and_lowest_empty_level_on_the_mesh_from_the_vacuum_eV": [-4.45, -3.53]}, "clean slab": {"band_edges_from_the_vacuum_on_a_3x3_mesh_through_Gamma_eV": [-4.23, -2.56]}}, "lone_adatom": {"binding_against_the_free_atom_eV": {"r²SCAN+rVV10": 0.42, "PBEsol": 0.36, "rev-vdW-DF2": 0.38, "HSE06+D3(BJ)": 0.48}, "in_r²SCAN+rVV10": {"each_atom's_nearest_in_the_slab_ang": ["H 2.73, H 2.73, H 2.73, C 2.87"], "heights_over_the_clean_slab's_highest_atom_but_H_ang": [2.82], "largest_move_of_a_slab_atom_but_H_ang": 0.07, "bader_charge_e": 0.0, "atoms'_Hirshfeld_moments_muB": [1.8], "moment_of_the_cell_muB": 2.0, "highest_filled_and_lowest_empty_level_on_the_mesh_from_the_vacuum_eV": [-4.21, -3.13]}}, "free_atom's_unpaired_electrons": {"r²SCAN+rVV10": 2.0, "PBEsol": 2.0, "rev-vdW-DF2": 2.0, "HSE06+D3(BJ)": 2.0}, "clean_slab_in_r²SCAN+rVV10": {"band_edges_from_the_vacuum_on_a_3x3_mesh_through_Gamma_eV": [-3.96, -2.72]}, "notes_on_the_results": {"doubts": ["The lone adatom is only metastable. A separate search found one that stretches or opens a bond of the surface, and is more strongly bound by 0.45 eV in PBEsol (56% of its binding), 0.31 eV in rev-vdW-DF2 (45% of its binding) and 0.23 eV in r²SCAN+rVV10 (35% of its binding).", "The program questioned the state or energy of the free atom in PBEsol (fractionally_occupied_shell) and the free atom in rev-vdW-DF2 (fractionally_occupied_shell)."]}, "run_times": ["relaxations with a learned potential, and not DFT, 5 runs (100 to 101 atoms): 1 to 12 s each on one shared H100.", "search for a cluster's structures on the learned potential PET-MAD-S v1.6.0, 2 runs (100 to 101 atoms): 159 to 464 s each on 8 vCPUs (AMD EPYC).", "search for a cluster's structures on the learned potential PET-OMat-S v1.0.0, 2 runs (100 to 101 atoms): 965 to 1,346 s each on 8 vCPUs (AMD EPYC).", "r²SCAN+rVV10 points of a first look at a cluster, in the DFT code, 4 runs (100 to 101 atoms): 122 to 183 s each on 8 vCPUs (AMD EPYC 9755, Intel Xeon).", "r²SCAN+rVV10 points of a first look at a cluster (first steps chosen on PET-MAD-S v1.6.0, corrected to them), in the DFT code, 4 runs (100 to 101 atoms): 112 to 200 s each on 8 vCPUs (AMD EPYC, AMD EPYC 9755, Intel Xeon).", "r²SCAN+rVV10 points of a first look at a cluster (first steps chosen on PET-OMat-S v1.0.0, corrected to them), in the DFT code, 8 runs (100 to 101 atoms): 93 to 414 s each on 8 vCPUs (AMD EPYC, AMD EPYC 9755, Intel Xeon).", "r²SCAN+rVV10 points that relax a cluster (first steps chosen on PET-MAD-S v1.6.0, corrected to them), in the DFT code, 3 runs (100 to 101 atoms): 80 to 158 s each on 8 vCPUs (AMD EPYC, AMD EPYC 9755).", "r²SCAN+rVV10 points that relax a cluster, with the search for lower states (first steps chosen on PET-MAD-S v1.6.0, corrected to them), in the DFT code, 3 runs (100 to 101 atoms): 168 to 418 s each on 16 vCPUs (AMD EPYC, Intel Xeon).", "r²SCAN+rVV10 points that relax a cluster, with the search for lower states, in the DFT code (101 atoms): 951 s on 16 vCPUs (AMD EPYC).", "PBEsol points that relax a cluster, with the search for lower states, in the DFT code (101 atoms): 170 s on 16 vCPUs (AMD EPYC).", "rev-vdW-DF2 points that relax a cluster, with the search for lower states, in the DFT code (101 atoms): 246 s on 16 vCPUs (Intel Xeon).", "HSE06+D3(BJ) single point of a cluster on its slab, with the search for lower states, in the DFT code, 2 runs (100 to 101 atoms): 538 to 1,147 s each on 32 vCPUs (AMD EPYC 9755).", "r²SCAN+rVV10 single points of a cluster lifted off its slab, with the search for lower states, in the DFT code (2 atoms): 54 s on 8 vCPUs (AMD EPYC).", "r²SCAN+rVV10 relaxation of a clean slab (99 atoms): 93 s on 16 vCPUs (AMD EPYC).", "test of whether clusters break a slab's bonds, on the learned potential PET-MAD-S v1.6.0 (103 atoms): 140 s on 4 vCPUs (Intel Xeon).", "test of whether clusters break a slab's bonds, on the learned potential PET-OMat-S v1.0.0 (103 atoms): 189 s on 4 vCPUs (Intel Xeon).", "drawing of a cluster's random starts, 14 runs (100 to 105 atoms): 3 to 5 s each on 4 vCPUs (AMD EPYC, Intel Xeon).", "r²SCAN+rVV10 points that relax a cluster (first steps chosen on PET-OMat-S v1.0.0, corrected to them), in the DFT code, 2 runs (100 atoms): 624 to 1,002 s each on 8 vCPUs (Intel Xeon).", "PBEsol relaxation of a clean slab, 2 runs (99 atoms): 16 to 75 s each on 16 vCPUs (AMD EPYC).", "PBEsol points that relax a cluster, with the search for lower states (first steps chosen on PET-MAD-S v1.6.0, corrected to them), in the DFT code (100 atoms): 184 s on 16 vCPUs (Intel Xeon Platinum 8375C).", "rev-vdW-DF2 relaxation of a clean slab, 2 runs (99 atoms): 27 to 80 s each on 16 vCPUs (AMD EPYC).", "rev-vdW-DF2 points that relax a cluster, with the search for lower states (first steps chosen on PET-MAD-S v1.6.0, corrected to them), in the DFT code (100 atoms): 242 s on 16 vCPUs (AMD EPYC 9755).", "r²SCAN+rVV10 single point of a clean slab, with the search for lower states, in the DFT code (99 atoms): 90 s on 16 vCPUs (AMD EPYC).", "r²SCAN+rVV10 states of a free atom in the DFT code (1 atoms): 259 s on 8 vCPUs (AMD EPYC).", "r²SCAN+rVV10 single point of a clean slab, for its band edges, in the DFT code (99 atoms): 9 s on one H200.", "PBEsol single point of a clean slab, with the search for lower states, in the DFT code (99 atoms): 69 s on 16 vCPUs (AMD EPYC).", "PBEsol states of a free atom in the DFT code (1 atoms): 78 s on 8 vCPUs (AMD EPYC).", "rev-vdW-DF2 single point of a clean slab, with the search for lower states, in the DFT code (99 atoms): 63 s on 16 vCPUs (AMD EPYC).", "rev-vdW-DF2 states of a free atom in the DFT code (1 atoms): 86 s on 8 vCPUs (AMD EPYC).", "HSE06+D3(BJ) single point of a clean slab, with the search for lower states, in the DFT code (99 atoms): 29 s on one H100.", "HSE06+D3(BJ) states of a free atom in the DFT code (1 atoms): 126 s on 8 vCPUs (AMD EPYC).", "HSE06+D3(BJ) single point of a clean slab, for its band edges, in the DFT code (99 atoms): 12 s on one H200."]}